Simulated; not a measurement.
{"title": "Ordered monolayers of R–C≡CH (R = octadecyl) on bare Co(0001)", "method": "Plane-wave PAW DFT in VASP 6.6.1, at 0 K with no vibrations. rev-vdW-DF2 relaxed the structures, and r²SCAN+rVV10, optB88-vdW and BEEF-vdW are single points on those. The three vdW-DFs use VASP's recommended PAW datasets at 500 eV, and r²SCAN+rVV10 harder ones at 600 eV. The single points have real-space projectors, a dipole correction and on a metal a finer mesh of k-points than the relaxations. Smearing is Gaussian, of 0.15 eV on a metal and otherwise 0.03, and energies are extrapolated to none. At each density, rigid molecules with extended chains were packed from random starts, the learned potential PET-MAD-S with D3 relaxed and varied the best of those, and DFT relaxed the lowest few. The free molecule is the lowest of up to four conformers, with its chain extended. The face is a ferromagnet, with collinear spins.", "known_errors": "This kind of calculation missed our marks against measured monolayers, each of which was compared at its measured density, or else at the one with the lowest energy per molecule. For 33 layers the change of work function was off by 0.5 to 0.6 eV (69 to 87%, by the functional), mostly too negative, which is about as poor as guessing one value. Only 8 of those were measured from a clean face, and there rev-vdW-DF2 was off by 0.4 eV (56%). The tilts of 22 were off by 23° (109%), mostly too large. The thicknesses of 13 were off by 18%, and the densities of 18 by 19%, both mostly too small. The energies are unchecked. A second, harder search of 55 random layers found a packing over 0.1 eV lower for 3 of them, by up to 0.3 eV (16%). It moved their changes of work function, which depend strongly on the packing, by about 0.14 eV (12%) on average, and by up to 1.6 eV. Finer k-points moved 16 layers' energies by at most 0.02 eV (0.3% on average). The layer is a perfect crystal with at most three molecules in its cell, on a flat face. So small a cell can space the heads unevenly, which overstates a layer's crowding. A real layer has disordered chains, domains and pinholes, and may rebuild the face, as thiolates do on Cu, Ag and Au by binding adatoms. The search started from the stated form of the head, with acidic protons free to move, so another form may be lower. No barrier to forming the layer, or to its falling apart, was calculated. The energies leave out the entropy that a gas loses on binding, and any solvent, so they don't by themselves say which density forms. ", "face": {"name": "bare Co(0001)", "made": "The slab was cut from the bulk crystal, with 4 atomic layers. The lowest 2 are held at the bulk's places. It keeps the lattice constants of r²SCAN+rVV10, and was relaxed again in each layer's own cell."}, "molecule": {"formula": "C₂₀H₃₈", "smiles": "C#CCCCCCCCCCCCCCCCCCC", "R": "octadecyl"}, "equation": "R–C≡CH → RCC* + ½ H₂", "notation": "* marks what is on the face, and a negative energy is downhill from the clean face and the gas. A tilt is from the face's normal, and the thickness runs from the clean face's highest atom to each molecule's highest, both other than H, and is averaged over the cell's molecules. The change of work function is that of the vacuum level over the face, against that under the slab. The change of moment is the whole cell's spin less the clean slab's, and is uncertain by about 0.2 μB, a third of a thiolate's.", "layers": [{"molecules_per_nm²": 5.44, "area_per_molecule_Å²": 18.4, "molecules_in_the_cell": 2, "k_points": "5×10, and 4×7 in r²SCAN+rVV10", "energy_of_the_equation_per_molecule_eV": {"rev-vdW-DF2": -3.34, "r²SCAN+rVV10": -3.24, "optB88-vdW": -3.79, "BEEF-vdW": -2.31}, "energy_per_area_in_rev-vdW-DF2_eV_per_nm²": -18.2, "change_of_work_function_eV": {"rev-vdW-DF2": -1.43, "r²SCAN+rVV10": -1.48, "optB88-vdW": -1.37, "BEEF-vdW": -1.21}, "change_of_moment_per_molecule_μB": {"rev-vdW-DF2": -1.7, "r²SCAN+rVV10": -0.5, "optB88-vdW": -1.8, "BEEF-vdW": -1.2}, "work_function_of_the_clean_slab_eV": {"rev-vdW-DF2": 5.23, "r²SCAN+rVV10": 5.12, "optB88-vdW": 5.24, "BEEF-vdW": 5.14}, "tilt_of_each_tail_degrees": [19, 15], "thickness_Å": 23.5, "gauche_bonds_within_the_cell's_tails": 0, "each_molecule's_bonds_to_the_face_Å": ["C–Co 1.84, C–Co 1.97, C–Co 1.98, C–Co 2.08, C–Co 2.11, C–Co 2.20", "C–Co 1.83, C–Co 1.88, C–Co 1.92, C–Co 1.99, C–Co 2.02, C–Co 2.43"], "packings_relaxed_with_the_potential": 80, "DFT's_other_packings_above_it_eV_per_molecule": [0.01, 0.02]}, {"molecules_per_nm²": 4.76, "area_per_molecule_Å²": 21.0, "molecules_in_the_cell": 1, "k_points": "8×10, and 6×7 in r²SCAN+rVV10", "energy_of_the_equation_per_molecule_eV": {"rev-vdW-DF2": -3.5, "r²SCAN+rVV10": -3.4, "optB88-vdW": -3.92, "BEEF-vdW": -2.49}, "energy_per_area_in_rev-vdW-DF2_eV_per_nm²": -16.6, "change_of_work_function_eV": {"rev-vdW-DF2": -1.38, "r²SCAN+rVV10": -1.44, "optB88-vdW": -1.33, "BEEF-vdW": -1.16}, "change_of_moment_per_molecule_μB": {"rev-vdW-DF2": -1.9, "r²SCAN+rVV10": -0.3, "optB88-vdW": -2.0, "BEEF-vdW": -1.2}, "work_function_of_the_clean_slab_eV": {"rev-vdW-DF2": 5.23, "r²SCAN+rVV10": 5.12, "optB88-vdW": 5.25, "BEEF-vdW": 5.14}, "tilt_of_each_tail_degrees": [33], "thickness_Å": 21.0, "gauche_bonds_within_the_cell's_tails": 0, "each_molecule's_bonds_to_the_face_Å": ["C–Co 1.83, C–Co 1.94, C–Co 1.94, C–Co 2.08, C–Co 2.10, C–Co 2.11"], "packings_relaxed_with_the_potential": 63, "DFT's_other_packings_above_it_eV_per_molecule": [0.01, 0.08]}, {"molecules_per_nm²": 3.81, "area_per_molecule_Å²": 26.3, "molecules_in_the_cell": 1, "k_points": "7×10, and 5×7 in r²SCAN+rVV10", "energy_of_the_equation_per_molecule_eV": {"rev-vdW-DF2": -3.5, "r²SCAN+rVV10": -3.42, "optB88-vdW": -3.9, "BEEF-vdW": -2.53}, "energy_per_area_in_rev-vdW-DF2_eV_per_nm²": -13.3, "change_of_work_function_eV": {"rev-vdW-DF2": -1.24, "r²SCAN+rVV10": -1.3, "optB88-vdW": -1.2, "BEEF-vdW": -1.06}, "change_of_moment_per_molecule_μB": {"rev-vdW-DF2": -1.8, "r²SCAN+rVV10": -0.3, "optB88-vdW": -1.9, "BEEF-vdW": -1.2}, "work_function_of_the_clean_slab_eV": {"rev-vdW-DF2": 5.22, "r²SCAN+rVV10": 5.11, "optB88-vdW": 5.24, "BEEF-vdW": 5.13}, "tilt_of_each_tail_degrees": [47], "thickness_Å": 17.3, "gauche_bonds_within_the_cell's_tails": 0, "each_molecule's_bonds_to_the_face_Å": ["C–Co 1.82, C–Co 1.93, C–Co 1.94, C–Co 2.09, C–Co 2.10, C–Co 2.15"], "packings_relaxed_with_the_potential": 58, "DFT's_other_packings_above_it_eV_per_molecule": [0.07, 0.08]}], "between_the_densities": {"molecules_per_nm²_with_the_lowest_energy_per_molecule": {"rev-vdW-DF2": 3.81, "r²SCAN+rVV10": 3.81, "optB88-vdW": 4.76, "BEEF-vdW": 3.81}, "one_density_is_within_0.05_eV_of_the_lowest_in_every_method": true, "energy_of_each_added_molecule_eV": {"from 3.81 to 4.76 per nm²": {"rev-vdW-DF2": -3.5, "r²SCAN+rVV10": -3.3, "optB88-vdW": -4.0, "BEEF-vdW": -2.3}, "from 4.76 to 5.44 per nm²": {"rev-vdW-DF2": -2.3, "r²SCAN+rVV10": -2.2, "optB88-vdW": -2.9, "BEEF-vdW": -1.1}}, "note": "An added molecule's energy is a small difference between two layers, which magnifies their errors several times."}, "structure_of_one_layer": {"molecules_per_nm²": 4.76, "cell_Å": [[-4.927, 0.0, 0.0], [0.0, -4.267, 0.0], [0.0, 0.0, 48.0]], "atoms_Å": ["Co -3.69 -0.71 1.00 held", "Co -2.46 -1.42 3.00 held", "Co -3.70 -0.72 5.03", "Co -2.51 -1.43 7.03", "Co -1.23 -0.71 1.00 held", "Co 0.00 -1.42 3.00 held", "Co -1.25 -0.71 5.02", "Co -0.02 -1.37 6.97", "Co -2.46 -2.84 1.00 held", "Co -1.23 -3.56 3.00 held", "Co -2.45 -2.84 5.04", "Co -1.23 -3.59 7.03", "Co 0.00 -2.84 1.00 held", "Co -3.69 -3.56 3.00 held", "Co -0.00 -2.86 5.02", "Co -3.60 -3.58 6.97", "C -0.01 -2.89 8.19", "C 1.12 -2.18 8.52", "C 1.65 -1.73 9.86", "C 0.50 -1.23 10.75", "C 0.93 -0.75 12.13", "C -0.27 -0.32 12.98", "C 0.08 0.22 14.37", "C -1.16 0.60 15.17", "C -0.87 1.19 16.55", "C -2.14 1.55 17.32", "C -1.89 2.16 18.70", "C -3.17 2.52 19.44", "C -2.94 3.14 20.82", "C -4.23 3.49 21.56", "C -3.99 4.11 22.93", "C -5.27 4.46 23.68", "C -5.02 5.07 25.06", "C -6.29 5.42 25.82", "C -6.01 6.01 27.21", "C -7.28 6.38 27.98", "H 2.41 -0.94 9.74", "H 2.16 -2.59 10.33", "H -0.02 -0.41 10.22", "H -0.24 -2.05 10.85", "H 1.64 0.10 12.03", "H 1.49 -1.55 12.66", "H -0.96 -1.18 13.09", "H -0.84 0.45 12.43", "H 0.75 1.10 14.27", "H 0.66 -0.54 14.92", "H -1.76 1.33 14.59", "H -1.81 -0.29 15.29", "H -0.23 2.09 16.44", "H -0.27 0.47 17.14", "H -2.76 0.65 17.43", "H -2.74 2.26 16.71", "H -1.29 1.46 19.31", "H -1.26 3.07 18.59", "H -3.79 1.60 19.55", "H -3.77 3.21 18.82", "H -2.32 4.05 20.71", "H -2.34 2.44 21.44", "H -4.85 2.57 21.67", "H -4.83 4.18 20.94", "H -3.39 3.41 23.55", "H -3.37 5.02 22.82", "H -5.88 5.16 23.07", "H -5.89 3.55 23.80", "H -4.41 4.37 25.66", "H -4.40 5.98 24.94", "H -6.89 6.14 25.23", "H -6.92 4.52 25.93", "H -5.37 6.91 27.10", "H -5.42 5.29 27.80", "H -7.89 7.10 27.41", "H -7.91 5.49 28.15", "H -7.05 6.83 28.96"]}, "run_times": ["rev-vdW-DF2 relaxation of a molecule in VASP, with the learned potential PET-MAD-S choosing the steps (58 atoms): 592 s on 32 vCPUs (AMD EPYC).", "single points of a molecule in VASP, in rev-vdW-DF2, optB88-vdW, BEEF-vdW (58 atoms): 453 s on 32 vCPUs (Intel Xeon).", "single points of a molecule in VASP, in r²SCAN+rVV10 (58 atoms): 410 s on 32 vCPUs (AMD EPYC).", "rev-vdW-DF2 relaxation of a molecule in VASP, with the learned potential PET-MAD-S choosing the steps (2 atoms): 160 s on 8 vCPUs (AMD EPYC).", "single points of a molecule in VASP, in rev-vdW-DF2, optB88-vdW, BEEF-vdW (2 atoms): 206 s on 8 vCPUs (AMD EPYC).", "single points of a molecule in VASP, in r²SCAN+rVV10 (2 atoms): 183 s on 8 vCPUs (AMD EPYC).", "search over packings with the learned potential PET-MAD-S and D3 (142 atoms): 1,132 s on 32 vCPUs (AMD EPYC).", "rev-vdW-DF2 relaxation in VASP, with the learned potential PET-MAD-S choosing the steps, 10 runs (73 to 142 atoms): 7,927 to 35,383 s each on 32 vCPUs (AMD EPYC, Intel Xeon).", "rev-vdW-DF2 relaxation in VASP, with the learned potential PET-MAD-S choosing the steps, 7 runs (16 to 28 atoms): 1,128 to 11,670 s each on 16 vCPUs (AMD EPYC, Intel Xeon).", "single points in VASP, in rev-vdW-DF2, optB88-vdW, BEEF-vdW, with spin, 8 runs (16 to 142 atoms): 1,749 to 19,550 s each on 32 vCPUs (AMD EPYC, Intel Xeon).", "single points in VASP, in r²SCAN+rVV10, with spin, 6 runs (16 to 142 atoms): 3,534 to 23,515 s each on 32 vCPUs (AMD EPYC, Intel Xeon).", "search over packings with the learned potential PET-MAD-S and D3, 2 runs (73 to 77 atoms): 314 to 387 s each on 16 vCPUs (AMD EPYC, Intel Xeon)."]}